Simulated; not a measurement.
{"series": "Adsorption of single atoms on hydroxylated wurtzite ZnO(10-10), with 3.0 terminal OH, 3.0 bridging OH and 3.0 H₂O per nm²", "what_changes": "the element", "about": "These values are gathered from the members' own records, and the series may have further members that aren't given here. A pair of members is compared in the methods that have both. The methods disagree on it if two put it in opposite orders, each by more than any stated margin, and it's otherwise too close to tell if one is within that margin. Signs are counted likewise. A percentage is null where the mean size is within the margin. Agreement between methods doesn't show that they're right.", "quantities": [{"quantity": "adsorption energy, in eV", "methods_and_checks": ["Plane-wave PAW DFT, with one adsorbate in a periodic slab's cell. A learned potential proposed the poses, r²SCAN+rVV10 relaxed the best, and the other functionals took its lowest structure, which they relaxed again on metals and left as it was elsewhere, so another form may be lower in them. Each value is for the lowest structure found in which the adsorbate stays whole, counted from the clean slab and the free adsorbate, and is negative for binding. A member that reacted in every start, or in effect in its lowest structure, is missing. Reactions weren't searched for and no barrier was calculated, so a member with no remark on a lower product may be only metastable too. Members can also differ in their cell, as each one's coverage shows, and unlike surfaces in their slab's thickness and in how fully they're ended."], "members": [{"member": "H", "note": "0.7 per nm²; H bonded to the surface's O at 0.97 Å, reaching below the outermost atoms; on a denser k-mesh than usual; this state may have a partly filled band, so its energy may depend more than usual on the coverage; its class is unchecked against measurements; its own record has a doubt", "r²SCAN+rVV10": -2.12, "rev-vdW-DF2": -2.38, "RPBE-D3": -2.19}, {"member": "N", "note": "0.7 per nm²; N bonded to the surface's Zn at 1.95 Å, hydrogen-bonded, with 1 Zn–O bond of the slab opened, reaching below the outermost atoms; the search also met a lower product of a reaction, at -1.33 eV in r²SCAN+rVV10; that product may have a partly filled band, so its energy may depend more than usual on the coverage; its class is unchecked against measurements", "r²SCAN+rVV10": -0.96, "rev-vdW-DF2": -1.26, "RPBE-D3": -1.08, "HSE06-D3": -0.97, "ωB97M-V": -0.81}, {"member": "O", "note": "0.7 per nm²; O bonded to the surface's Zn at 2.03 Å, with 2 Zn–O bonds of the slab opened, reaching below the outermost atoms; the search also met a lower product of a reaction, at -1.87 eV in r²SCAN+rVV10; its class is unchecked against measurements", "r²SCAN+rVV10": -1.8, "rev-vdW-DF2": -2.11, "RPBE-D3": -1.71, "HSE06-D3": -1.6, "ωB97M-V": -1.64}, {"member": "F", "note": "0.7 per nm²; F bonded to the surface's Zn at 1.99 Å; on a denser k-mesh than usual; this state may have a partly filled band, so its energy may depend more than usual on the coverage; its class is unchecked against measurements; its own record has a doubt", "r²SCAN+rVV10": -2.02, "rev-vdW-DF2": -2.23, "RPBE-D3": -1.92}, {"member": "Cl", "note": "0.7 per nm²; Cl partly bonded to the surface's Zn at 2.68 Å, hydrogen-bonded; its class is unchecked against measurements", "r²SCAN+rVV10": -1.19, "rev-vdW-DF2": -1.11, "RPBE-D3": -0.93, "HSE06-D3": -0.96, "ωB97M-V": -0.73}], "agreement": {"margin": 0.05, "all methods": {"on_each_member's_sign": {"agree": 5, "disagree": 0}, "on_each_pair's_order": {"agree": 9, "disagree": 1}}, "rev-vdW-DF2 against r²SCAN+rVV10": {"on_each_member's_sign": {"agree": 5, "disagree": 0}, "on_each_pair's_order": {"agree": 9, "disagree": 1}, "mean_difference": -0.2, "mean_absolute_difference_as_percent_of_the_mean_size": 14.3, "mean_absolute_difference_in_changes_between_members_as_percent_of_their_mean_size": 27.6}, "RPBE-D3 against r²SCAN+rVV10": {"on_each_member's_sign": {"agree": 5, "disagree": 0}, "on_each_pair's_order": {"agree": 9, "disagree": 1}, "mean_difference": 0.052, "mean_absolute_difference_as_percent_of_the_mean_size": 7.9, "mean_absolute_difference_in_changes_between_members_as_percent_of_their_mean_size": 29.5}, "HSE06-D3 against r²SCAN+rVV10": {"on_each_member's_sign": {"agree": 3, "disagree": 0}, "on_each_pair's_order": {"agree": 2, "disagree": 0, "too_close_to_tell": 1}, "mean_difference": 0.14, "mean_absolute_difference_as_percent_of_the_mean_size": 11.1, "mean_absolute_difference_in_changes_between_members_as_percent_of_their_mean_size": 28.6}, "ωB97M-V against r²SCAN+rVV10": {"on_each_member's_sign": {"agree": 3, "disagree": 0}, "on_each_pair's_order": {"agree": 2, "disagree": 1}, "mean_difference": 0.257, "mean_absolute_difference_as_percent_of_the_mean_size": 19.5, "mean_absolute_difference_in_changes_between_members_as_percent_of_their_mean_size": 36.9}}}]}